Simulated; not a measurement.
{"formula": "Y4Ni3In16", "space_group": "P4/mmm", "property": "plasma frequency and Fermi velocity", "method": {"name": "r²SCAN", "program": "The DFT code and BoltzTraP2 26.3.1", "known_error": "In our tests on 28 metals, its plasma frequencies missed the measured ones by 13% in the median and were mostly too high, most of all in the magnets Fe and FeSn, at 1.7 and 2.6 times the measured."}, "notes": ["BoltzTraP2 interpolated the bands from 5082 irreducible k-points. The sums over the Fermi surface are at 300 K, without spin–orbit coupling. The plasma frequency is Drude's, unscreened. All electrons are taken to have one mean free path λ, which isn't calculated. Correlations that make electrons heavier are left out."], "values": {"plasma_frequency_eV": 3.47, "rms_fermi_velocity_1e5_m_per_s": 5.23, "resistivity_times_mean_free_path_1e-16_ohm_m2": 23.1, "lowest_plasma_frequency_eV": 2.42, "highest_plasma_frequency_eV": 3.89, "resistivity_times_mean_free_path_along_best_axis_1e-16_ohm_m2": 18.7, "resistivity_times_mean_free_path_along_worst_axis_1e-16_ohm_m2": 43.5}, "structure": {"cell": {"a": 6.561, "c": 12.021}, "sites": [["Y", "4i", 0, 0.5, 0.1932], ["Ni", "1a", 0, 0, 0], ["Ni", "2e", 0, 0.5, 0.5], ["In", "2g", 0, 0, 0.2134], ["In", "2h", 0.5, 0.5, 0.1968], ["In", "4j", 0.2724, 0.2724, 0], ["In", "8r", 0.2528, 0.2528, 0.3804]], "relaxed_in": "r²SCAN", "starting_structure": "a guess, made by putting other elements into a known structure and scaling its cell"}, "ground_state": {"method": "r²SCAN", "program": "dft", "energy_above_hull_meV_per_atom": 29, "magnetic_order": "none"}, "notes_on_the_results": {"notes": ["The plasma frequency is 3.89 eV in the ab plane and 2.42 along c, with a root mean square of 3.47. On their own k-mesh, these sums have 0.38 states per eV and atom at the Fermi level.", "The resistivity times λ is 18.7 × 10⁻¹⁶ Ω m² in the ab plane and 43.5 along c, with a harmonic mean of 23.1."]}, "run_times": {"this_property": ["r²SCAN single point with band energies, 18 runs (23 atoms, 100 k-points): from 8 s (bands at 24 k-points) to 3.7 min (bands at 1,016 k-points) on 16 vCPUs, summing to 31 min.", "BoltzTraP2, band interpolation and Boltzmann transport, 6 runs (23 atoms): from 3 s (8 bands, 24 irreducible k-points) to 38 s (9 bands, 1,920 irreducible k-points) on 4 vCPUs (AMD EPYC), summing to 59 s.", "BoltzTraP2, band interpolation and Boltzmann transport (23 atoms, 9 bands, 5,082 irreducible k-points): 2.1 min on 32 vCPUs (Intel Xeon).", "Together these used 9.5 vCPU-hours."]}}